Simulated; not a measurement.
{"material": "P6₃/mmc AlTi₄N₃(0001) on Pnma NdRhO₃(100)", "family": "metals on semiconductors and insulators", "design": {"substrate": "NdRhO3", "film": "AlTi4N3", "fit": 1}, "method": "One abrupt interface between two stoichiometric slabs in vacuum, at 0 K, with the film strained to the substrate. Indices are on the axes of each space group's standard setting. Each crystal was relaxed beforehand in r²SCAN+rVV10 in VASP. The learned potential PET-MAD ranked its faces and endings, and with D3 chose the arrangement, and but for magnetic metals and some other magnets set the film's thinning and inner displacements and each slab's far face, which DFT holds as they are. r²SCAN+rVV10 in our DFT code (PAW, 480 eV, dipole correction) relaxed up to 6 Å on each side of the interface, and the same atoms of each slab alone, for up to three pairs of endings. The values are those of the pair with the highest work of separation less the cost of its two cuts, which is the potential's less what the bare slabs gain in DFT. Band edges are those of the unstrained bulk crystals in HSE06, plus any spin–orbit shift from r²SCAN in VASP, lined up by the atoms' potentials in each slab's middle, and followed to the interface along any field there.", "check_against_measurements": {"summary": "The barriers were compared with published measurements on 249 pairs, whatever face was measured and with a pair's two barriers related by its measured gap, and were 0.45 eV off for electrons and 0.53 for holes (root mean square), with the largest misses on wide gaps. Their differences between two substrates under one metal beat predicting none, though for electrons only narrowly without the gaps of over 5 eV, but those between two metals on one substrate didn't: they were 0.44 eV off against 0.38, though 70% of those measured at 0.2 eV or more had the right sign. The works were compared with those of 62 pairs, mostly from liquid drops on ceramics or glass and then raised by 28% (the median by which the solid metals' calculated surface energies exceed their liquids' measured surface tensions), and were 0.76 J/m² too high on average, most of all on nitrides, SiC and diamond, and their differences were worse than predicting none (1.04 against 0.54 J/m²). The dipole is unchecked. Where two metals' barriers were calculated to differ by 0.65 eV or more, the measured difference was typically a third of that, so a ranking of metals is the calculation's, and may not hold in real contacts. The 25 electron barriers that were calculated at 0.6 eV or less, with 1.5 eV or more for holes, were 0.5 eV too low on average. About a fifth of the library was added after this comparison: most of its magnets, ordered alloys and semimetals, every crystal of over 24 atoms, and those with Pr, Nd or a noble gas. Eleven electron barriers with those metals, seven of them Cr's, were then 0.77 eV off, or 0.43 without Cr on BN, which was 2.2 eV too low. Three more were stopped unfinished.", "properties": {"electron barrier": {"bar": "missed, with an error in a change of substrate of 0.63 eV, against a bar of 0.40 and 1.31 for predicting no change", "least_change_taken_as_resolved": "0.65 eV"}, "hole barrier": {"bar": "missed, with an error in a change of substrate of 0.80 eV, against a bar of 0.40 and 1.71 for predicting no change", "least_change_taken_as_resolved": "0.8 eV"}}, "failed": {"a barrier's change between two metals on one substrate": "an error of 0.44 eV, against a bar of 0.40 and 0.38 for predicting no change", "work of separation": "an error in a change of 1.04 J/m², against a bar of 0.45 and 0.54 for predicting no change"}}, "warnings": ["The 4f electrons of Nd are held in the core, as for a trivalent atom, by pslibrary's PAW files with an added f projector that was set by agreement with VASP.", "In real NdRhO₃, 4f levels can lie inside this gap, which may then be narrower, and neither code has them.", "Nothing tests whether the two crystals would react, or whether this interface could be grown. Other faces, endings or oxygen contents can give very different values."], "caution": "Some of these results are doubtful; see the notes after them.", "substrate": {"formula": "NdRhO3", "space_group": "Pnma", "lattice_lengths_A": [5.823, 7.769, 5.342], "face": "(100)", "cells_in_the_ending": 1, "outer_planes_before_relaxing": "O, O at 0.6 Å, NdO at 1.4 Å, Rh₂O at 1.8 Å", "hse06_gap_eV": 2.26, "r2scan_rvv10_gap_without_spin_orbit_coupling_eV": 0.92, "spin_orbit_coupling_included": true, "bare_ionisation_energy_eV": 6.36, "bare_electron_affinity_eV": 4.1}, "film": {"formula": "AlTi4N3", "space_group": "P6_3/mmc", "lattice_lengths_A": [2.978, 2.978, 23.392], "face": "(0001)", "cells_in_the_ending": 1, "outer_planes_before_relaxing": "Ti, N at 1.2 Å, Ti at 2.4 Å", "note": "The lattice lengths are the unstrained crystal's, and the bare levels the strained film's.", "bare_work_function_eV": 4.9}, "fit": "11 cells of AlTi₄N₃(0001) on 2 of NdRhO₃(100), with [5-4-10] along [010], in 83.0 Å² and 248 atoms; the film is strained by +1.8% and −3.5% in the plane and +0.7% along its normal", "values": {"electron_barrier_eV": 0.63, "hole_barrier_eV": 1.64, "work_of_separation_J_per_m2": 6.1, "shortest_distance_across_A": 1.92, "interface_dipole_eV": 0.18}, "standard_errors": {}, "definitions": {"electron_barrier_eV": "The substrate's conduction edge less the Fermi level.", "hole_barrier_eV": "The Fermi level less the substrate's valence edge.", "work_of_separation_J_per_m2": "The energy to part the interface into two relaxed slabs, with the film still strained.", "shortest_distance_across_A": "The shortest distance between an atom of the substrate and one of the film.", "interface_dipole_eV": "How far joining raises the film's levels against the substrate's, from where a common vacuum level puts them."}, "search": ["the learned potential PET-MAD, with D3's dispersion, relaxed 96 placings of 4 pairs of endings, and has a work of separation of 6.56 J/m² for this one", "NdRhO₃ ends, before relaxing and in one cell of its face, in O, O at 0.6 Å, NdO at 1.4 Å, Rh₂O at 1.8 Å", "AlTi₄N₃ ends, before relaxing and in one cell of its face, in Ti, N at 1.2 Å, Ti at 2.4 Å", "the potential has no spin, and was given La in place of Nd"], "other_endings": ["in the same DFT with NdRhO₃ ending in O₂, NdO at 0.8 Å, Rh₂O at 1.2 Å, Nd at 1.6 Å, which ranks 0.21 J/m² behind: electron barrier 0.62 eV, hole barrier 1.64 eV, dipole +0.91 eV and work of separation 5.74 J/m² (its joined cell's furthest atom, of O, moved 1.42 Å; less sure, for a field in a slab, states deep in a bare slab's gap and a rearranged joined cell)"], "bonding": "shortest distance across 1.92 Å (Ti–O, the film's atom first); contacts within 1.17 times their covalent radii and 0.7 Å of both atoms' shortest: Ti–O 22.9 per nm² at 1.92–2.22 Å, Ti–Rh 8.4 per nm² at 2.30–2.61 Å", "structure": {"cell_A": [[0.0, 7.769, 0.0], [-10.684, 0.0, 0.0], [0.0, 0.0, 48.0]], "symbols": "O O Nd O Rh Rh O Nd O O O O Nd O Rh Rh O Nd O O O O Nd O Rh Rh O Nd O O O O Nd O Rh Rh O Nd O O O O Nd O Rh Rh O Nd O O O O Nd O Rh Rh O Nd O O O O Nd O Rh Rh O Nd O O O O Nd O Rh Rh O Nd O O O O Nd O Rh Rh O Nd O O O O Nd O Rh Rh O Nd O O O O Nd O Rh Rh O Nd O O O O Nd O Rh Rh O Nd O O O O Nd O Rh Rh O Nd O O O O Nd O Rh Rh O Nd O O O O Nd O Rh Rh O Nd O O O O Nd O Rh Rh O Nd O O Al Ti N Ti N Ti N Ti Al Ti N Ti N Ti N Ti Al Ti N Ti N Ti N Ti Al Ti N Ti N Ti N Ti Al Ti N Ti N Ti N Ti Al Ti N Ti N Ti N Ti Al Ti N Ti N Ti N Ti Al Ti N Ti N Ti N Ti Al Ti N Ti N Ti N Ti Al Ti N Ti N Ti N Ti Al Ti N Ti N Ti N Ti", "substrate_atoms": 160, "positions_from_the_learned_potential_A": [[-4.6, 3.73, 7.0], [-0.95, 0.1, 7.03], [-5.37, 5.81, 7.69], [-2.9, 1.86, 7.78], [-2.55, 7.74, 8.17], [-3.01, 3.69, 8.25], [-2.34, 5.69, 8.15], [-0.13, 1.9, 8.25], [-4.35, 4.47, 9.46], [-4.36, 7.43, 9.22], [-1.58, 3.41, 9.8], [-1.7, 0.3, 9.97], [-2.77, 5.85, 10.63], [-4.78, 1.94, 10.68], [-5.32, 0.01, 11.01], [-5.33, 3.85, 11.06], [-0.53, 5.81, 11.23], [-2.54, 1.96, 11.46], [-3.66, 4.29, 12.22], [-3.66, 7.36, 12.22], [-0.99, 3.48, 12.85], [-0.99, 0.41, 12.85], [-5.21, 5.83, 13.55], [-3.26, 1.94, 13.8], [-2.67, 0.0, 13.99], [-2.67, 3.88, 13.99], [-2.08, 5.83, 14.19], [-0.13, 1.94, 14.44], [-4.36, 4.29, 15.13], [-4.36, 7.36, 15.13], [-1.68, 3.48, 15.76], [-1.68, 0.41, 15.76], [-2.81, 5.83, 16.46], [-4.76, 1.94, 16.71], [-5.34, 0.0, 16.9], [-5.34, 3.88, 16.9], [-0.59, 5.83, 17.1], [-2.54, 1.94, 17.35], [-3.66, 4.29, 18.05], [-3.66, 7.36, 18.05], [-0.99, 3.48, 18.67], [-0.99, 0.41, 18.67], [-5.21, 5.83, 19.37], [-3.26, 1.94, 19.62], [-2.67, 0.0, 19.82], [-2.67, 3.88, 19.82], [-2.08, 5.83, 20.01], [-0.13, 1.94, 20.26], [-4.36, 4.29, 20.96], [-4.36, 7.36, 20.96], [-1.68, 3.48, 21.59], [-1.68, 0.41, 21.59], [-2.81, 5.83, 22.28], [-4.76, 1.94, 22.53], [-5.34, 0.0, 22.73], [-5.34, 3.88, 22.73], [-0.59, 5.83, 22.92], [-2.54, 1.94, 23.17], [-3.66, 4.29, 23.87], [-3.66, 7.36, 23.87], [-1.01, 3.56, 24.49], [-0.95, 0.45, 24.51], [-5.17, 5.82, 25.25], [-3.23, 2.09, 25.75], [-2.7, 0.09, 25.61], [-2.69, 4.07, 25.65], [-2.14, 5.98, 25.7], [-0.23, 2.05, 26.08], [-4.18, 4.33, 27.01], [-4.27, 7.49, 26.8], [-1.55, 4.14, 27.29], [-1.74, 0.42, 27.39], [-2.76, 6.09, 28.1], [-4.61, 1.49, 29.51], [-6.03, 0.05, 29.48], [-5.42, 3.33, 29.63], [-1.18, 6.48, 30.35], [-2.75, 2.45, 28.26], [-3.9, 5.84, 30.4], [-2.15, 3.63, 30.4], [-9.95, 3.73, 7.0], [-6.29, 0.1, 7.03], [-0.02, 5.81, 7.69], [-8.24, 1.86, 7.78], [-7.9, 7.74, 8.17], [-8.35, 3.69, 8.25], [-7.68, 5.69, 8.15], [-5.47, 1.9, 8.25], [-9.69, 4.47, 9.46], [-9.7, 7.43, 9.22], [-6.92, 3.41, 9.8], [-7.04, 0.3, 9.97], [-8.11, 5.85, 10.63], [-10.12, 1.94, 10.68], [-10.66, 0.01, 11.01], [-10.67, 3.85, 11.06], [-5.87, 5.81, 11.23], [-7.88, 1.96, 11.46], [-9.0, 4.29, 12.22], [-9.0, 7.36, 12.22], [-6.33, 3.48, 12.85], [-6.33, 0.41, 12.85], [-10.55, 5.83, 13.55], [-8.6, 1.94, 13.8], [-8.01, 0.0, 13.99], [-8.01, 3.88, 13.99], [-7.43, 5.83, 14.19], [-5.48, 1.94, 14.44], [-9.7, 4.29, 15.13], [-9.7, 7.36, 15.13], [-7.03, 3.48, 15.76], [-7.03, 0.41, 15.76], [-8.15, 5.83, 16.46], [-10.1, 1.94, 16.71], [0.0, 0.0, 16.9], [0.0, 3.88, 16.9], [-5.93, 5.83, 17.1], [-7.88, 1.94, 17.35], [-9.0, 4.29, 18.05], [-9.0, 7.36, 18.05], [-6.33, 3.48, 18.67], [-6.33, 0.41, 18.67], [-10.55, 5.83, 19.37], [-8.6, 1.94, 19.62], [-8.01, 0.0, 19.82], [-8.01, 3.88, 19.82], [-7.43, 5.83, 20.01], [-5.48, 1.94, 20.26], [-9.7, 4.29, 20.96], [-9.7, 7.36, 20.96], [-7.03, 3.48, 21.59], [-7.03, 0.41, 21.59], [-8.15, 5.83, 22.28], [-10.1, 1.94, 22.53], [0.0, 0.0, 22.73], [0.0, 3.88, 22.73], [-5.93, 5.83, 22.92], [-7.88, 1.94, 23.17], [-9.0, 4.29, 23.87], [-9.0, 7.36, 23.87], [-6.25, 3.4, 24.54], [-6.32, 0.36, 24.53], [-10.54, 5.82, 25.3], [-8.61, 1.82, 25.68], [-8.0, 7.63, 25.68], [-7.99, 3.77, 25.66], [-7.43, 5.7, 25.86], [-5.54, 1.83, 26.19], [-9.56, 4.12, 26.85], [-9.52, 7.34, 26.99], [-7.06, 3.31, 27.47], [-6.95, 0.03, 27.5], [-8.09, 5.56, 28.13], [-0.22, 2.23, 28.6], [-0.85, 0.63, 29.56], [-10.16, 3.92, 29.63], [-6.82, 5.02, 30.33], [-8.53, 1.58, 28.3], [-8.81, 7.17, 30.36], [-7.9, 2.21, 30.51], [-8.3, 3.77, 41.0], [-6.66, 3.34, 38.78], [-6.97, 5.0, 37.62], [-8.26, 3.83, 36.41], [-6.62, 3.37, 35.17], [-6.94, 5.04, 33.92], [-8.25, 3.87, 32.73], [-6.64, 3.39, 31.59], [-10.25, 5.89, 41.0], [-8.6, 5.46, 38.78], [-8.92, 7.12, 37.62], [-10.2, 5.95, 36.41], [-8.58, 5.48, 35.17], [-8.88, 7.12, 33.91], [-10.17, 5.95, 32.67], [-8.54, 5.53, 31.47], [-9.28, 0.95, 41.0], [-7.63, 0.51, 38.78], [-7.94, 2.17, 37.62], [-9.23, 1.0, 36.41], [-7.6, 0.53, 35.17], [-7.92, 2.19, 33.94], [-9.18, 1.02, 32.7], [-7.55, 0.53, 31.49], [-2.48, 5.18, 41.0], [-0.83, 4.75, 38.78], [-1.14, 6.41, 37.62], [-2.43, 5.24, 36.41], [-0.81, 4.78, 35.17], [-1.1, 6.44, 33.92], [-2.41, 5.29, 32.69], [-0.75, 4.79, 31.4], [-1.51, 0.24, 41.0], [-10.54, 7.58, 38.78], [-0.17, 1.47, 37.62], [-1.46, 0.3, 36.41], [-10.51, 7.61, 35.17], [-0.15, 1.49, 33.91], [-1.4, 0.32, 32.74], [-10.45, 7.61, 31.54], [-0.53, 3.07, 41.0], [-9.57, 2.63, 38.78], [-9.89, 4.29, 37.62], [-0.49, 3.12, 36.41], [-9.55, 2.66, 35.17], [-9.88, 4.32, 33.91], [-0.48, 3.16, 32.7], [-9.47, 2.73, 31.56], [-5.39, 4.48, 41.0], [-3.75, 4.04, 38.78], [-4.06, 5.7, 37.62], [-5.35, 4.54, 36.41], [-3.72, 4.08, 35.17], [-4.05, 5.76, 33.92], [-5.31, 4.6, 32.69], [-3.71, 4.14, 31.46], [-4.42, 7.3, 41.0], [-2.77, 6.87, 38.78], [-3.09, 0.76, 37.62], [-4.38, 7.36, 36.41], [-2.74, 6.91, 35.16], [-3.06, 0.8, 33.88], [-4.35, 7.41, 32.68], [-2.68, 6.95, 31.56], [-3.45, 2.36, 41.0], [-1.8, 1.93, 38.78], [-2.12, 3.58, 37.62], [-3.41, 2.42, 36.41], [-1.77, 1.96, 35.16], [-2.11, 3.62, 33.91], [-3.38, 2.47, 32.67], [-1.73, 2.01, 31.54], [-7.33, 6.6, 41.0], [-5.69, 6.16, 38.78], [-6.0, 0.05, 37.62], [-7.29, 6.66, 36.41], [-5.66, 6.2, 35.17], [-5.97, 0.07, 33.89], [-7.24, 6.66, 32.68], [-5.6, 6.26, 31.4], [-6.36, 1.65, 41.0], [-4.72, 1.22, 38.78], [-5.03, 2.88, 37.62], [-6.32, 1.71, 36.41], [-4.69, 1.25, 35.16], [-4.99, 2.91, 33.9], [-6.27, 1.73, 32.71], [-4.66, 1.31, 31.44]], "relaxed_positions_A": [[-4.6, 3.73, 7.0], [-0.95, 0.1, 7.03], [-5.37, 5.81, 7.69], [-2.9, 1.86, 7.78], [-2.55, 7.74, 8.17], [-3.01, 3.69, 8.25], [-2.34, 5.69, 8.15], [-0.13, 1.9, 8.25], [-4.35, 4.47, 9.46], [-4.36, 7.43, 9.22], [-1.58, 3.41, 9.8], [-1.7, 0.3, 9.97], [-2.77, 5.85, 10.63], [-4.78, 1.94, 10.68], [-5.32, 0.01, 11.01], [-5.33, 3.85, 11.06], [-0.53, 5.81, 11.23], [-2.54, 1.96, 11.46], [-3.66, 4.29, 12.22], [-3.66, 7.36, 12.22], [-0.99, 3.48, 12.85], [-0.99, 0.41, 12.85], [-5.21, 5.83, 13.55], [-3.26, 1.94, 13.8], [-2.67, 0.0, 13.99], [-2.67, 3.88, 13.99], [-2.08, 5.83, 14.19], [-0.13, 1.94, 14.44], [-4.36, 4.29, 15.13], [-4.36, 7.36, 15.13], [-1.68, 3.48, 15.76], [-1.68, 0.41, 15.76], [-2.81, 5.83, 16.46], [-4.76, 1.94, 16.71], [-5.34, 0.0, 16.9], [-5.34, 3.88, 16.9], [-0.59, 5.83, 17.1], [-2.54, 1.94, 17.35], [-3.66, 4.29, 18.05], [-3.66, 7.36, 18.05], [-0.99, 3.48, 18.67], [-0.99, 0.41, 18.67], [-5.21, 5.83, 19.37], [-3.26, 1.94, 19.62], [-2.67, 0.0, 19.82], [-2.67, 3.88, 19.82], [-2.08, 5.83, 20.01], [-0.13, 1.94, 20.26], [-4.36, 4.29, 20.96], [-4.36, 7.36, 20.96], [-1.68, 3.48, 21.59], [-1.68, 0.41, 21.59], [-2.81, 5.83, 22.28], [-4.76, 1.94, 22.53], [-5.34, 0.0, 22.73], [-5.34, 3.88, 22.73], [-0.59, 5.83, 22.92], [-2.54, 1.94, 23.17], [-3.66, 4.29, 23.87], [-3.66, 7.36, 23.87], [-1.01, 3.55, 24.47], [-0.96, 0.48, 24.48], [-5.13, 5.81, 25.22], [-3.24, 2.1, 25.7], [-2.7, 0.1, 25.58], [-2.67, 4.09, 25.63], [-2.09, 6.0, 25.68], [-0.2, 2.06, 26.02], [-4.17, 4.35, 26.99], [-4.28, 7.48, 26.75], [-1.52, 4.17, 27.28], [-1.72, 0.45, 27.31], [-2.76, 6.09, 28.02], [-4.52, 1.47, 29.38], [-5.99, 0.06, 29.34], [-5.43, 3.3, 29.39], [-1.23, 6.47, 30.16], [-2.7, 2.45, 28.17], [-3.9, 5.83, 30.21], [-2.15, 3.59, 30.24], [-9.95, 3.73, 7.0], [-6.29, 0.1, 7.03], [-0.02, 5.81, 7.69], [-8.24, 1.86, 7.78], [-7.9, 7.74, 8.17], [-8.35, 3.69, 8.25], [-7.68, 5.69, 8.15], [-5.47, 1.9, 8.25], [-9.69, 4.47, 9.46], [-9.7, 7.43, 9.22], [-6.92, 3.41, 9.8], [-7.04, 0.3, 9.97], [-8.11, 5.85, 10.63], [-10.12, 1.94, 10.68], [-10.66, 0.01, 11.01], [-10.67, 3.85, 11.06], [-5.87, 5.81, 11.23], [-7.88, 1.96, 11.46], [-9.0, 4.29, 12.22], [-9.0, 7.36, 12.22], [-6.33, 3.48, 12.85], [-6.33, 0.41, 12.85], [-10.55, 5.83, 13.55], [-8.6, 1.94, 13.8], [-8.01, 0.0, 13.99], [-8.01, 3.88, 13.99], [-7.43, 5.83, 14.19], [-5.48, 1.94, 14.44], [-9.7, 4.29, 15.13], [-9.7, 7.36, 15.13], [-7.03, 3.48, 15.76], [-7.03, 0.41, 15.76], [-8.15, 5.83, 16.46], [-10.1, 1.94, 16.71], [0.0, 0.0, 16.9], [0.0, 3.88, 16.9], [-5.93, 5.83, 17.1], [-7.88, 1.94, 17.35], [-9.0, 4.29, 18.05], [-9.0, 7.36, 18.05], [-6.33, 3.48, 18.67], [-6.33, 0.41, 18.67], [-10.55, 5.83, 19.37], [-8.6, 1.94, 19.62], [-8.01, 0.0, 19.82], [-8.01, 3.88, 19.82], [-7.43, 5.83, 20.01], [-5.48, 1.94, 20.26], [-9.7, 4.29, 20.96], [-9.7, 7.36, 20.96], [-7.03, 3.48, 21.59], [-7.03, 0.41, 21.59], [-8.15, 5.83, 22.28], [-10.1, 1.94, 22.53], [0.0, 0.0, 22.73], [0.0, 3.88, 22.73], [-5.93, 5.83, 22.92], [-7.88, 1.94, 23.17], [-9.0, 4.29, 23.87], [-9.0, 7.36, 23.87], [-6.25, 3.38, 24.51], [-6.32, 0.39, 24.49], [-10.51, 5.82, 25.27], [-8.6, 1.82, 25.62], [-7.99, 7.63, 25.63], [-7.96, 3.79, 25.62], [-7.36, 5.7, 25.82], [-5.54, 1.82, 26.14], [-9.54, 4.16, 26.81], [-9.53, 7.33, 26.93], [-7.0, 3.31, 27.41], [-6.93, 0.09, 27.39], [-8.1, 5.63, 28.06], [-0.13, 2.19, 28.42], [-0.79, 0.6, 29.39], [-10.18, 3.96, 29.44], [-6.85, 5.02, 30.13], [-8.48, 1.62, 28.19], [-8.78, 7.17, 30.16], [-7.92, 2.18, 30.36], [-8.29, 3.77, 40.84], [-6.64, 3.33, 38.61], [-6.96, 4.99, 37.45], [-8.25, 3.83, 36.25], [-6.62, 3.36, 35.0], [-6.93, 5.03, 33.73], [-8.23, 3.84, 32.52], [-6.61, 3.38, 31.38], [-10.23, 5.89, 40.84], [-8.59, 5.45, 38.61], [-8.9, 7.11, 37.45], [-10.19, 5.95, 36.25], [-8.57, 5.47, 35.0], [-8.87, 7.11, 33.74], [-10.19, 5.94, 32.49], [-8.57, 5.5, 31.32], [-9.26, 0.94, 40.84], [-7.61, 0.51, 38.61], [-7.93, 2.17, 37.45], [-9.22, 1.0, 36.25], [-7.59, 0.53, 35.0], [-7.94, 2.18, 33.76], [-9.19, 1.01, 32.52], [-7.55, 0.51, 31.32], [-2.46, 5.18, 40.84], [-0.82, 4.75, 38.61], [-1.13, 6.41, 37.45], [-2.42, 5.24, 36.25], [-0.8, 4.77, 35.0], [-1.1, 6.43, 33.74], [-2.4, 5.28, 32.53], [-0.75, 4.78, 31.19], [-1.49, 0.24, 40.84], [-10.53, 7.57, 38.61], [-0.16, 1.46, 37.45], [-1.45, 0.3, 36.25], [-10.5, 7.59, 35.01], [-0.15, 1.46, 33.75], [-1.41, 0.31, 32.55], [-10.44, 7.61, 31.37], [-0.52, 3.06, 40.84], [-9.56, 2.63, 38.61], [-9.87, 4.29, 37.45], [-0.48, 3.12, 36.25], [-9.54, 2.66, 35.0], [-9.87, 4.3, 33.72], [-0.49, 3.15, 32.51], [-9.49, 2.74, 31.36], [-5.38, 4.48, 40.84], [-3.73, 4.04, 38.61], [-4.04, 5.7, 37.45], [-5.33, 4.53, 36.25], [-3.72, 4.08, 35.0], [-4.06, 5.73, 33.74], [-5.32, 4.58, 32.5], [-3.72, 4.13, 31.33], [-4.4, 7.3, 40.84], [-2.76, 6.87, 38.61], [-3.07, 0.76, 37.45], [-4.36, 7.36, 36.25], [-2.73, 6.9, 34.99], [-3.06, 0.8, 33.74], [-4.35, 7.4, 32.51], [-2.7, 6.92, 31.39], [-3.43, 2.36, 40.84], [-1.79, 1.92, 38.61], [-2.1, 3.58, 37.45], [-3.39, 2.41, 36.25], [-1.77, 1.95, 35.0], [-2.1, 3.6, 33.74], [-3.38, 2.44, 32.49], [-1.73, 1.98, 31.39], [-7.32, 6.59, 40.84], [-5.67, 6.16, 38.61], [-5.99, 0.05, 37.45], [-7.27, 6.65, 36.25], [-5.66, 6.19, 35.0], [-5.97, 0.06, 33.71], [-7.24, 6.65, 32.49], [-5.62, 6.23, 31.21], [-6.35, 1.65, 40.84], [-4.7, 1.22, 38.61], [-5.01, 2.88, 37.45], [-6.3, 1.71, 36.25], [-4.68, 1.24, 35.0], [-4.99, 2.89, 33.73], [-6.27, 1.73, 32.53], [-4.66, 1.29, 31.29]], "largest_force_eV_per_A": 0.072}, "notes_on_the_results": {"known_limit": "An outer plane is only partly filled on NdRhO₃(100) (which keeps O of a plane of O₂). Such a face's bare levels may be far from a real surface's, and so may the line-up where the crystals hardly bond. The crystals have begun to react or mix, which the values include, where atoms have lost at least half of their shortest bonds to their own crystal and are bonded to the other: 2 Rh of NdRhO₃ (from O to Ti) and 5 O of NdRhO₃ (from Rh to Ti). Against measurements of liquid metals on crystals with a gap, this method's works of separation did worse than predicting no change. They are those of ideal, clean faces, and can be many times the measured ones, above all on diamond, SiC and nitrides.", "warnings": ["The slab of NdRhO₃ carries a field, by which its levels are put 0.16 eV lower at the interface than in its middle. The values are less sure for that.", "The joined cell has rearranged, moving an atom of O in NdRhO₃ by 2.1 Å, and another search could end elsewhere.", "Alone, the slab of NdRhO₃ has rearranged, moving an atom of O by 1.3 Å. Its bare levels are that slab's, and the work is measured against it."]}, "run_times": ["structure search with the learned potential PET-MAD and D3 (248 atoms): 1,362 s on 16 vCPUs (AMD EPYC).", "r²SCAN+rVV10 potentials and edges of a bulk crystal in our DFT code (20 atoms): 7 s on 16 vCPUs (AMD EPYC).", "HSE06 band edges of a bulk crystal in our DFT code (20 atoms): 101 s on 60 vCPUs (Intel Xeon).", "r²SCAN+rVV10 relaxation of a slab in our DFT code, 6 runs (88 to 248 atoms): 101 to 2,055 s each on 16 vCPUs (AMD EPYC, Intel Xeon).", "r²SCAN+rVV10 single point of a slab in our DFT code, 2 runs (248 atoms): 340 to 367 s each on 60 vCPUs (AMD EPYC).", "r²SCAN+rVV10 single point of a slab in our DFT code, 3 runs (88 to 160 atoms): 97 to 462 s each on 16 vCPUs (Intel Xeon)."]}